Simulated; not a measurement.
{"formula": "Fr4PdSi2O7", "space_group": "P-1", "property": "Bader charges", "method": {"name": "r²SCAN, with Bader's analysis of the density", "program": "our DFT code", "known_error": "In our tests on over 100 crystals, our DFT code's and VASP's mean charges of an element differed by 0.01 e in the median, and by about 0.3 e at most, in perchlorates, where our DFT code's match a calculation with all the electrons."}, "notes": ["Sites are numbered by element in the order of the structure's list, and are given only where an element's atoms differ by 0.05 e or more.", "A Bader charge is not an oxidation state: in a salt it's usually smaller, and in an alloy it also counts how the atoms share the space.", "Our own script averages the atoms' charges, and gives any maximum of the density on a bond between two like atoms of a non-metal or metalloid to those atoms.", "The values leave out spin–orbit coupling.", "The remaining notes are on the crystal's structure and ground state.", "Nearly all the compounds of Fr from which the hull is built are copies of like elements' compounds, so a missing competing phase is likelier than usual.", "In our tests on compounds of Rh, Ir, Pd, Pt or Au with oxygen or a halogen, the gap in r²SCAN was typically 30 to 50% narrower than HSE06's, which may itself be too wide."], "structure": {"cell": {"a": 6.625, "b": 7.71, "c": 7.723, "alpha": 115.12, "beta": 100.41, "gamma": 109.77}, "sites": [["Fr", "2i", 0.1637, 0.3956, 0.7781], ["Fr", "2i", 0.4424, 0.9618, 0.7278], ["Pd", "1a", 0, 0, 0], ["Si", "2i", 0.2942, 0.4182, 0.2835], ["O", "1h", 0.5, 0.5, 0.5], ["O", "2i", 0.0394, 0.2607, 0.2651], ["O", "2i", 0.3122, 0.6237, 0.271], ["O", "2i", 0.3236, 0.2403, 0.0864]], "relaxed_in": "r²SCAN", "starting_structure": "a guess, made by putting other elements into another crystal's structure, with its cell estimated from like compounds, by learned potentials and a fit to DFT's volumes"}, "values": {"mean_charges_e": {"Fr": 0.88, "Pd": 0.74, "Si": 3.29, "O": -1.55}, "charges_of_unlike_sites_e": {"O1": -1.72, "O2": -1.45, "O3": -1.65, "O4": -1.46}, "mean_basin_volumes_Å3": {"Fr": 39.8, "Pd": 21.5, "Si": 2.9, "O": 17.3}}, "ground_state": {"method": "r²SCAN", "program": "our DFT code", "energy_above_hull_meV_per_atom": 0, "magnetic_order": "none"}, "run_times": {"this_property": ["Our DFT code, r²SCAN single point with Bader charges (14 atoms, 150 k-points): 31 s on 16 vCPUs (Intel Xeon)."]}}